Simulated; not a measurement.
{"formula": "HgCdPo2", "space_group": "R3m", "property": "Bader charges", "method": {"name": "r²SCAN+rVV10, with Bader's analysis of the density", "program": "our DFT code", "known_error": "In our tests on over 100 crystals, our DFT code's and VASP's mean charges of an element differed by 0.01 e in the median, and by about 0.3 e at most, in perchlorates, where our DFT code's match a calculation with all the electrons."}, "notes": ["Sites are numbered by element in the order of the structure's list, and are given only where an element's atoms differ by 0.05 e or more.", "A Bader charge is not an oxidation state: in a salt it's usually smaller, and in an alloy it also counts how the atoms share the space.", "Our own script averages the atoms' charges, and gives any maximum of the density on a bond between two like atoms of a non-metal or metalloid to those atoms.", "Electrons between the atoms, as in an electride, count as an atom's unless the density has a maximum there.", "The values leave out spin–orbit coupling.", "The remaining notes are on the crystal's structure and ground state.", "Nearly all the compounds of Po from which the hull is built are copies of like elements' compounds, so a missing competing phase is likelier than usual."], "caution": "The crystal's structure or ground state is in some doubt; see the notes after the results.", "values": {"mean_charges_e": {"Hg": 0.05, "Cd": 0.47, "Po": -0.26}, "charges_of_unlike_sites_e": {"Po1": -0.38, "Po2": -0.15}, "mean_basin_volumes_Å3": {"Hg": 32.4, "Cd": 27.0, "Po": 46.0}}, "structure": {"cell": {"a": 4.753, "c": 23.228}, "sites": [["Hg", "3a", 0, 0, 0], ["Cd", "3a", 0, 0, 0.4999], ["Po", "3a", 0, 0, 0.1256], ["Po", "3a", 0, 0, 0.6251]], "relaxed_in": "r²SCAN+rVV10", "starting_structure": "a guess, made by putting other elements into another crystal's structure, with its cell estimated from like compounds, by learned potentials and a fit to DFT's volumes"}, "ground_state": {"method": "r²SCAN+rVV10", "program": "our DFT code", "energy_above_hull_meV_per_atom": 16, "magnetic_order": "none"}, "notes_on_the_results": {"notes": ["The remaining notes are on the crystal's structure and ground state.", "The ground state's bands, in r²SCAN+rVV10, touch or overlap only slightly, and that functional can close a real gap."]}, "run_times": {"this_property": ["Our DFT code, r²SCAN+rVV10 single point with Bader charges (4 atoms, 1,372 k-points): 76 s on 4 vCPUs (Intel Xeon)."]}}